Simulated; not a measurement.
{"series": "Reactions with CH3SH in the gas: protolysis, by its H–CH3S, at a precursor's Cl", "what_changes": "the precursor, which may be a fragment of one or the product of its earlier exchanges, and may never have been made", "about": "These values are gathered from the members' own records, and the series may have further members that aren't given here. A pair of members is compared in the methods that have both. The methods disagree on it if two put it in opposite orders, each by more than any stated margin, and it's otherwise too close to tell if one is within that margin. Signs are counted likewise. A percentage is null where the mean size is within the margin. Agreement between methods doesn't show that they're right.", "quantities": [{"quantity": "the reaction's enthalpy at 298 K, in kJ/mol", "methods_and_checks": ["Single points in def2-TZVPD in PySCF, on ωB97X-D3(BJ) structures (or in a few cases ωB97X-V's) that the learned potential OrbMol-v2 proposed, with harmonic thermal terms. Each is one reaction of free molecules in the gas, which was listed by rule, and the pair may react faster in another way. Against measurements on small molecules, ωB97M-V missed three of our five marks. Its reaction enthalpies are off by 7 kJ/mol on average (8%) in 27 cases with no transition metal, which passed, and by 20 (24%) in 14 with one, which missed. Its 16 rates of abstraction are off threefold on average, which passed. Its 12 other rates are off twentyfold, and their changes between like cases by 106%, which missed. The worst are its only two of transition metals: Ti(NMe2)4 with NH3 is ten million times too slow, for no known reason, and Fe(CO)4 with H2, which changes spin, 20,000 times too fast. Its 20 activation energies are off by 7 kJ/mol (42%), which missed. In that order CCSD(T), which lacks that Ti case, is off by 6%, 16%, elevenfold, eightfold and 21%. Four more cases have no calculated rate. Nearly all the rates are of silanes and germanes, and none is of Mo, W, Ru, Rh or Ir, nor of an exchange between centres, a silylation, an addition to an oxo or a transfer of O."], "members": [{"member": "Al(CH3)2Cl + CH3SH → Al(CH3S)(CH3)2 + HCl", "ωB97M-V": 62.3, "PW6B95-D3(BJ)": 60.6, "PBE0-D3(BJ)": 57.8, "r²SCAN-D4": 60.6}, {"member": "AlCl3 + CH3SH → Al(CH3S)Cl2 + HCl", "ωB97M-V": 46.8, "PW6B95-D3(BJ)": 44.5, "PBE0-D3(BJ)": 41.6, "r²SCAN-D4": 45.4}, {"member": "BCl3 + CH3SH → BCl2SCH3 + HCl", "ωB97M-V": -3.3, "PW6B95-D3(BJ)": -5.6, "PBE0-D3(BJ)": -7.7, "r²SCAN-D4": -7.0}, {"member": "GeCl4 + CH3SH → GeCl3SCH3 + HCl", "ωB97M-V": 7.3, "PW6B95-D3(BJ)": 6.0, "PBE0-D3(BJ)": 3.4, "r²SCAN-D4": 5.8}, {"member": "HfCl4 + CH3SH → Hf(CH3S)Cl3 + HCl", "ωB97M-V": 65.7, "PW6B95-D3(BJ)": 62.0, "PBE0-D3(BJ)": 61.6, "r²SCAN-D4": 64.6}, {"member": "InCl3 + CH3SH → In(CH3S)Cl2 + HCl", "ωB97M-V": 19.1, "PW6B95-D3(BJ)": 17.1, "PBE0-D3(BJ)": 14.8, "r²SCAN-D4": 16.2}, {"member": "MoCl4 + CH3SH → Mo(CH3S)Cl3 + HCl (MoCl4 as a triplet) (Mo(CH3S)Cl3 as a triplet)", "ωB97M-V": 13.6, "PW6B95-D3(BJ)": 10.0, "PBE0-D3(BJ)": 6.2, "r²SCAN-D4": 7.2}, {"member": "MoCl5 + CH3SH → Mo(CH3S)Cl4 + HCl", "ωB97M-V": -35.0, "PW6B95-D3(BJ)": -40.2, "PBE0-D3(BJ)": -41.9, "r²SCAN-D4": -40.2}, {"member": "MoO2Cl2 + CH3SH → MoO2(CH3S)Cl + HCl", "ωB97M-V": 21.0, "PW6B95-D3(BJ)": 17.0, "PBE0-D3(BJ)": 14.8, "r²SCAN-D4": 17.3}, {"member": "MoOCl4 + CH3SH → MoO(CH3S)Cl3 + HCl", "ωB97M-V": -6.5, "PW6B95-D3(BJ)": -11.4, "PBE0-D3(BJ)": -12.9, "r²SCAN-D4": -7.1}, {"member": "NbCl5 + CH3SH → Nb(CH3S)Cl4 + HCl", "ωB97M-V": 10.7, "PW6B95-D3(BJ)": 7.4, "PBE0-D3(BJ)": 6.4, "r²SCAN-D4": 10.6}, {"member": "NiCl2 + CH3SH → Ni(CH3S)Cl + HCl (NiCl2 as a triplet) (Ni(CH3S)Cl as a triplet)", "note": "Its own record has doubts.", "ωB97M-V": 37.5, "PW6B95-D3(BJ)": 31.7, "PBE0-D3(BJ)": 27.8, "r²SCAN-D4": 27.2}, {"member": "PtCl2(CO)2 + CH3SH → Pt(CH3S)Cl(CO)2 + HCl", "ωB97M-V": -1.4, "PW6B95-D3(BJ)": -4.3, "PBE0-D3(BJ)": -6.4, "r²SCAN-D4": -5.7}, {"member": "RhCl(CO)2 + CH3SH → Rh(CH3S)(CO)2 + HCl", "note": "Its own record has doubts.", "ωB97M-V": 5.0, "PW6B95-D3(BJ)": 2.6, "PBE0-D3(BJ)": 2.4, "r²SCAN-D4": 1.9}, {"member": "RhCl3 + CH3SH → Rh(CH3S)Cl2 + HCl (Rh(CH3S)Cl2 as a triplet)", "note": "Its own record has doubts.", "ωB97M-V": -74.9, "PW6B95-D3(BJ)": -83.1, "PBE0-D3(BJ)": -92.5, "r²SCAN-D4": -99.7}, {"member": "ScCl3 + CH3SH → Sc(CH3S)Cl2 + HCl", "ωB97M-V": 74.8, "PW6B95-D3(BJ)": 71.5, "PBE0-D3(BJ)": 69.0, "r²SCAN-D4": 70.8}, {"member": "SiCl(CH3)3 + CH3SH → Si(CH3)3(SCH3) + HCl", "ωB97M-V": 50.7, "PW6B95-D3(BJ)": 49.6, "PBE0-D3(BJ)": 46.1, "r²SCAN-D4": 49.7}, {"member": "SiCl4 + CH3SH → SiCl3SCH3 + HCl", "ωB97M-V": 25.2, "PW6B95-D3(BJ)": 23.2, "PBE0-D3(BJ)": 19.9, "r²SCAN-D4": 23.7}, {"member": "SiH2Cl2 + CH3SH → SiH2ClSCH3 + HCl", "note": "Its own record has doubts.", "ωB97M-V": 32.3, "PW6B95-D3(BJ)": 31.0, "PBE0-D3(BJ)": 27.4, "r²SCAN-D4": 30.4}, {"member": "SiHCl3 + CH3SH → SiHCl2SCH3 + HCl", "ωB97M-V": 29.6, "PW6B95-D3(BJ)": 27.9, "PBE0-D3(BJ)": 24.6, "r²SCAN-D4": 28.3}, {"member": "SnCl2 + CH3SH → Sn(CH3S)Cl + HCl", "ωB97M-V": 35.4, "PW6B95-D3(BJ)": 32.3, "PBE0-D3(BJ)": 29.6, "r²SCAN-D4": 30.8}, {"member": "SnCl4 + CH3SH → Sn(CH3S)Cl3 + HCl", "ωB97M-V": 11.8, "PW6B95-D3(BJ)": 10.2, "PBE0-D3(BJ)": 7.6, "r²SCAN-D4": 10.5}, {"member": "Ta(CH3)3Cl2 + CH3SH → Ta(CH3S)(CH3)3Cl + HCl", "ωB97M-V": 63.9, "PW6B95-D3(BJ)": 60.7, "PBE0-D3(BJ)": 59.8, "r²SCAN-D4": 63.5}, {"member": "TaCl5 + CH3SH → Ta(CH3S)Cl4 + HCl", "ωB97M-V": 21.0, "PW6B95-D3(BJ)": 17.2, "PBE0-D3(BJ)": 15.9, "r²SCAN-D4": 19.2}, {"member": "TiCl4 + CH3SH → Ti(CH3S)Cl3 + HCl", "ωB97M-V": 44.3, "PW6B95-D3(BJ)": 40.9, "PBE0-D3(BJ)": 40.5, "r²SCAN-D4": 43.6}, {"member": "WCl5 + CH3SH → W(CH3S)Cl4 + HCl", "note": "Its own record has doubts.", "ωB97M-V": -27.2, "PW6B95-D3(BJ)": -32.9, "PBE0-D3(BJ)": -34.9, "r²SCAN-D4": -33.8}, {"member": "WCl6 + CH3SH → W(CH3S)Cl5 + HCl", "ωB97M-V": 1.9, "PW6B95-D3(BJ)": -1.3, "PBE0-D3(BJ)": -1.6, "r²SCAN-D4": 5.8}, {"member": "WO2Cl2 + CH3SH → WO2(CH3S)Cl + HCl", "ωB97M-V": 23.3, "PW6B95-D3(BJ)": 20.2, "PBE0-D3(BJ)": 17.9, "r²SCAN-D4": 20.6}, {"member": "WOCl4 + CH3SH → WO(CH3S)Cl3 + HCl", "ωB97M-V": 12.5, "PW6B95-D3(BJ)": 7.2, "PBE0-D3(BJ)": 5.1, "r²SCAN-D4": 9.3}, {"member": "ZrCl4 + CH3SH → Zr(CH3S)Cl3 + HCl", "ωB97M-V": 61.5, "PW6B95-D3(BJ)": 57.7, "PBE0-D3(BJ)": 57.2, "r²SCAN-D4": 60.2}], "agreement": {"margin": 4.0, "all methods": {"on_each_member's_sign": {"agree": 25, "disagree": 0, "too_close_to_tell": 5}, "on_each_pair's_order": {"agree": 392, "disagree": 0, "too_close_to_tell": 43}}, "PW6B95-D3(BJ) against ωB97M-V": {"on_each_member's_sign": {"agree": 26, "disagree": 0, "too_close_to_tell": 4}, "on_each_pair's_order": {"agree": 402, "disagree": 0, "too_close_to_tell": 33}, "mean_difference": -3.31, "mean_absolute_difference_as_percent_of_the_mean_size": 10.7, "mean_absolute_difference_in_changes_between_members_as_percent_of_their_mean_size": 4.9}, "PBE0-D3(BJ) against ωB97M-V": {"on_each_member's_sign": {"agree": 25, "disagree": 0, "too_close_to_tell": 5}, "on_each_pair's_order": {"agree": 398, "disagree": 0, "too_close_to_tell": 37}, "mean_difference": -5.65, "mean_absolute_difference_as_percent_of_the_mean_size": 18.3, "mean_absolute_difference_in_changes_between_members_as_percent_of_their_mean_size": 6.5}, "r²SCAN-D4 against ωB97M-V": {"on_each_member's_sign": {"agree": 26, "disagree": 0, "too_close_to_tell": 4}, "on_each_pair's_order": {"agree": 397, "disagree": 0, "too_close_to_tell": 38}, "mean_difference": -3.31, "mean_absolute_difference_as_percent_of_the_mean_size": 11.6, "mean_absolute_difference_in_changes_between_members_as_percent_of_their_mean_size": 11.2}}}, {"quantity": "the enthalpy of the fastest path's highest saddle over the free reactants at 298 K, in kJ/mol", "methods_and_checks": ["Single points in def2-TZVPD in PySCF, on ωB97X-D3(BJ) structures (or in a few cases ωB97X-V's) that the learned potential OrbMol-v2 proposed, with harmonic thermal terms. Each is one reaction of free molecules in the gas, which was listed by rule, and the pair may react faster in another way. Against measurements on small molecules, ωB97M-V missed three of our five marks. Its reaction enthalpies are off by 7 kJ/mol on average (8%) in 27 cases with no transition metal, which passed, and by 20 (24%) in 14 with one, which missed. Its 16 rates of abstraction are off threefold on average, which passed. Its 12 other rates are off twentyfold, and their changes between like cases by 106%, which missed. The worst are its only two of transition metals: Ti(NMe2)4 with NH3 is ten million times too slow, for no known reason, and Fe(CO)4 with H2, which changes spin, 20,000 times too fast. Its 20 activation energies are off by 7 kJ/mol (42%), which missed. In that order CCSD(T), which lacks that Ti case, is off by 6%, 16%, elevenfold, eightfold and 21%. Four more cases have no calculated rate. Nearly all the rates are of silanes and germanes, and none is of Mo, W, Ru, Rh or Ir, nor of an exchange between centres, a silylation, an addition to an oxo or a transfer of O."], "members": [{"member": "BCl3 + CH3SH → BCl2SCH3 + HCl", "ωB97M-V": 66.4, "PW6B95-D3(BJ)": 61.1, "PBE0-D3(BJ)": 44.2, "r²SCAN-D4": 43.0}, {"member": "GeCl4 + CH3SH → GeCl3SCH3 + HCl", "ωB97M-V": 98.2, "PW6B95-D3(BJ)": 89.1, "PBE0-D3(BJ)": 75.8, "r²SCAN-D4": 73.4}, {"member": "HfCl4 + CH3SH → Hf(CH3S)Cl3 + HCl", "ωB97M-V": 61.1, "PW6B95-D3(BJ)": 55.4, "PBE0-D3(BJ)": 44.8, "r²SCAN-D4": 45.5}, {"member": "InCl3 + CH3SH → In(CH3S)Cl2 + HCl", "ωB97M-V": -4.2, "PW6B95-D3(BJ)": -7.6, "PBE0-D3(BJ)": -20.8, "r²SCAN-D4": -25.2}, {"member": "MoCl4 + CH3SH → Mo(CH3S)Cl3 + HCl (MoCl4 as a triplet) (Mo(CH3S)Cl3 as a triplet)", "ωB97M-V": 25.9, "PW6B95-D3(BJ)": 20.4, "PBE0-D3(BJ)": 5.8, "r²SCAN-D4": 6.3}, {"member": "MoCl5 + CH3SH → Mo(CH3S)Cl4 + HCl", "ωB97M-V": 4.8, "PW6B95-D3(BJ)": -5.5, "PBE0-D3(BJ)": -15.6, "r²SCAN-D4": -15.6}, {"member": "MoO2Cl2 + CH3SH → MoO2(CH3S)Cl + HCl", "ωB97M-V": 57.1, "PW6B95-D3(BJ)": 52.1, "PBE0-D3(BJ)": 39.7, "r²SCAN-D4": 39.7}, {"member": "MoOCl4 + CH3SH → MoO(CH3S)Cl3 + HCl", "ωB97M-V": 13.4, "PW6B95-D3(BJ)": 6.4, "PBE0-D3(BJ)": -2.6, "r²SCAN-D4": -0.4}, {"member": "NbCl5 + CH3SH → Nb(CH3S)Cl4 + HCl", "ωB97M-V": 17.6, "PW6B95-D3(BJ)": 9.4, "PBE0-D3(BJ)": 0.5, "r²SCAN-D4": 1.3}, {"member": "RhCl(CO)2 + CH3SH → Rh(CH3S)(CO)2 + HCl", "note": "Its own record has doubts.", "ωB97M-V": -17.8, "PW6B95-D3(BJ)": -17.1, "PBE0-D3(BJ)": -23.4, "r²SCAN-D4": -28.1}, {"member": "SiCl(CH3)3 + CH3SH → Si(CH3)3(SCH3) + HCl", "ωB97M-V": 136.5, "PW6B95-D3(BJ)": 131.0, "PBE0-D3(BJ)": 126.1, "r²SCAN-D4": 128.7}, {"member": "SiCl4 + CH3SH → SiCl3SCH3 + HCl", "ωB97M-V": 130.4, "PW6B95-D3(BJ)": 120.5, "PBE0-D3(BJ)": 107.2, "r²SCAN-D4": 109.0}, {"member": "SiH2Cl2 + CH3SH → SiH2ClSCH3 + HCl", "note": "Its own record has doubts.", "ωB97M-V": 96.9, "PW6B95-D3(BJ)": 89.0, "PBE0-D3(BJ)": 75.2, "r²SCAN-D4": 76.9}, {"member": "SiHCl3 + CH3SH → SiHCl2SCH3 + HCl", "ωB97M-V": 113.7, "PW6B95-D3(BJ)": 105.5, "PBE0-D3(BJ)": 91.8, "r²SCAN-D4": 93.5}, {"member": "SnCl2 + CH3SH → Sn(CH3S)Cl + HCl", "ωB97M-V": 14.5, "PW6B95-D3(BJ)": 8.6, "PBE0-D3(BJ)": -4.1, "r²SCAN-D4": -5.7}, {"member": "SnCl4 + CH3SH → Sn(CH3S)Cl3 + HCl", "ωB97M-V": 54.8, "PW6B95-D3(BJ)": 46.6, "PBE0-D3(BJ)": 32.0, "r²SCAN-D4": 28.1}, {"member": "Ta(CH3)3Cl2 + CH3SH → Ta(CH3S)(CH3)3Cl + HCl", "ωB97M-V": 74.7, "PW6B95-D3(BJ)": 72.8, "PBE0-D3(BJ)": 64.6, "r²SCAN-D4": 65.4}, {"member": "TaCl5 + CH3SH → Ta(CH3S)Cl4 + HCl", "ωB97M-V": 21.5, "PW6B95-D3(BJ)": 14.1, "PBE0-D3(BJ)": 5.5, "r²SCAN-D4": 6.7}, {"member": "TiCl4 + CH3SH → Ti(CH3S)Cl3 + HCl", "ωB97M-V": 77.8, "PW6B95-D3(BJ)": 68.7, "PBE0-D3(BJ)": 57.1, "r²SCAN-D4": 57.3}, {"member": "WCl5 + CH3SH → W(CH3S)Cl4 + HCl", "note": "Its own record has doubts.", "ωB97M-V": 8.8, "PW6B95-D3(BJ)": 0.0, "PBE0-D3(BJ)": -10.3, "r²SCAN-D4": -9.8}, {"member": "WCl6 + CH3SH → W(CH3S)Cl5 + HCl", "ωB97M-V": 80.5, "PW6B95-D3(BJ)": 77.6, "PBE0-D3(BJ)": 72.0, "r²SCAN-D4": 77.9}, {"member": "WO2Cl2 + CH3SH → WO2(CH3S)Cl + HCl", "ωB97M-V": 55.7, "PW6B95-D3(BJ)": 50.5, "PBE0-D3(BJ)": 38.2, "r²SCAN-D4": 38.0}, {"member": "WOCl4 + CH3SH → WO(CH3S)Cl3 + HCl", "ωB97M-V": 18.5, "PW6B95-D3(BJ)": 11.9, "PBE0-D3(BJ)": 2.0, "r²SCAN-D4": 3.3}, {"member": "ZrCl4 + CH3SH → Zr(CH3S)Cl3 + HCl", "ωB97M-V": 61.0, "PW6B95-D3(BJ)": 55.1, "PBE0-D3(BJ)": 44.7, "r²SCAN-D4": 45.7}], "agreement": {"margin": 4.0, "all methods": {"on_each_member's_sign": {"agree": 18, "disagree": 3, "too_close_to_tell": 3}, "on_each_pair's_order": {"agree": 249, "disagree": 1, "too_close_to_tell": 26}}, "PW6B95-D3(BJ) against ωB97M-V": {"on_each_member's_sign": {"agree": 22, "disagree": 1, "too_close_to_tell": 1}, "on_each_pair's_order": {"agree": 258, "disagree": 0, "too_close_to_tell": 18}, "mean_difference": -6.34, "mean_absolute_difference_as_percent_of_the_mean_size": 11.7, "mean_absolute_difference_in_changes_between_members_as_percent_of_their_mean_size": 5.9}, "PBE0-D3(BJ) against ωB97M-V": {"on_each_member's_sign": {"agree": 18, "disagree": 3, "too_close_to_tell": 3}, "on_each_pair's_order": {"agree": 252, "disagree": 0, "too_close_to_tell": 24}, "mean_difference": -17.4, "mean_absolute_difference_as_percent_of_the_mean_size": 31.8, "mean_absolute_difference_in_changes_between_members_as_percent_of_their_mean_size": 10.4}, "r²SCAN-D4 against ωB97M-V": {"on_each_member's_sign": {"agree": 18, "disagree": 3, "too_close_to_tell": 3}, "on_each_pair's_order": {"agree": 250, "disagree": 1, "too_close_to_tell": 25}, "mean_difference": -17.2, "mean_absolute_difference_as_percent_of_the_mean_size": 31.5, "mean_absolute_difference_in_changes_between_members_as_percent_of_their_mean_size": 12.4}}}]}